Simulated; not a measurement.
{"formula": "BaYInO4", "space_group": "P2_1/c", "property": "dielectric response", "method": {"name": "r²SCAN perturbation theory, at 0 K", "program": "dft", "known_error": "In our tests against measurements, in r²SCAN, electronic permittivities of main-group and closed-shell compounds were typically 4% too high (65 crystals), and static ones under 20 were 4% off (85, mostly measured at room temperature)."}, "notes": ["The indices and the reflectance, at normal incidence, hold well below the gap and above the vibrations, and the polarisability is by Clausius and Mossotti's relation. A single permittivity is a mean over directions, and the single index and the reflectance follow from the mean electronic permittivity. The principal indices are listed lowest first, and the birefringence is their spread.", "Tensors have x along a and y in the plane of a and b, and a Born tensor is that of the atom at its site's listed position, with a row for each direction of the field. An element's sites are numbered in the structure's order.", "The listed frequencies are harmonic, at Γ and transverse, with each degenerate set given once. Stability away from Γ wasn't calculated.", "The remaining notes are on the crystal's structure and ground state.", "The gap in r²SCAN is typically 20 to 30% too narrow, by our tests."], "caution": "Some of these results are doubtful; see the notes after them.", "values": {"static_permittivity": 17.2, "electronic_permittivity": 4.07, "ionic_permittivity": 13.1, "refractive_index": 2.02, "principal_refractive_indices": [2.005, 2.016, 2.028], "birefringence": 0.023, "reflectance_below_the_gap": 0.114, "electronic_polarisability_Å3_per_formula_unit": 13.0, "static_permittivity_tensor": [[16.8, 0, 1.9], [0, 16.4, 0], [1.9, 0, 18.4]], "electronic_permittivity_tensor": [[4.11, 0, -0.01], [0, 4.06, 0], [-0.01, 0, 4.02]], "born_charges_e": [{"site": "Ba", "mean": 2.72, "tensor": [[2.57, 0.03, -0.22], [0.03, 2.93, 0.03], [-0.19, 0.03, 2.64]]}, {"site": "Y", "mean": 3.64, "tensor": [[3.76, -0.05, 0.05], [-0.11, 3.69, 0.02], [0.03, -0.01, 3.47]]}, {"site": "In", "mean": 3.36, "tensor": [[3.51, -0.14, 0.07], [0.04, 3.17, -0.13], [0.07, -0.01, 3.38]]}, {"site": "O1", "mean": -2.39, "tensor": [[-2.39, 0.36, -0.01], [0.39, -2.59, 0.12], [-0.04, 0.14, -2.19]]}, {"site": "O2", "mean": -2.41, "tensor": [[-2.49, -0.19, 0.14], [-0.22, -2.05, -0.03], [0.18, -0.01, -2.7]]}, {"site": "O3", "mean": -2.45, "tensor": [[-2.76, -0.44, -0.13], [-0.44, -2.56, 0.07], [-0.14, 0.01, -2.03]]}, {"site": "O4", "mean": -2.46, "tensor": [[-2.2, 0.48, 0.09], [0.49, -2.6, 0.21], [0.1, 0.27, -2.57]]}], "infrared_active_frequencies_cm-1": [66, 84, 88, 90, 91, 105, 123, 140, 141, 150, 157, 166, 168, 201, 206, 209, 216, 240, 249, 259, 267, 271, 277, 285, 294, 307, 326, 351, 355, 388, 395, 412, 432, 487, 537, 559, 592, 635, 638], "permittivity_that_each_adds": [0.0, 1.27, 0.22, 0.03, 0.2, 0.72, 0.08, 0.26, 0.52, 0.47, 0.35, 0.14, 0.07, 0.66, 0.01, 0.73, 0.09, 0.12, 2.23, 0.01, 0.11, 0.41, 0.12, 0.76, 1.67, 0.49, 0.44, 0.02, 0.18, 0.12, 0.03, 0.08, 0.08, 0.1, 0.1, 0.13, 0.14, 0.0, 0.0], "other_optical_frequencies_cm-1": [69, 79, 82, 93, 105, 109, 115, 122, 129, 145, 151, 167, 177, 178, 192, 194, 209, 214, 223, 233, 239, 247, 250, 267, 286, 295, 307, 310, 338, 344, 349, 386, 398, 417, 442, 466, 487, 505, 559, 562, 592, 660], "highest_polar_longitudinal_frequency_cm-1": 647}, "structure": {"cell": {"a": 8.974, "b": 5.966, "c": 8.287, "beta": 104.37}, "sites": [["Ba", "4e", 0.1497, 0.2481, 0.0376], ["Y", "4e", 0.4596, 0.744, 0.5991], ["In", "4e", 0.1747, 0.7389, 0.2951], ["O", "4e", 0.0168, 0.0113, 0.2316], ["O", "4e", 0.1991, 0.6876, 0.0521], ["O", "4e", 0.3438, 0.0274, 0.8952], ["O", "4e", 0.4109, 0.567, 0.8298]], "relaxed_in": "r²SCAN", "starting_structure": "a guess, made by putting other elements into another crystal's structure, and relaxing or resizing it with learned potentials"}, "ground_state": {"method": "r²SCAN", "program": "dft", "energy_above_hull_meV_per_atom": 0, "magnetic_order": "none"}, "notes_on_the_results": {"notes": ["The k-mesh may be coarse for the vibrations. It wasn't refined further, since a small error in their forces would change the static permittivity by under 4%.", "Of the 13.1 that the ions add to the mean permittivity, 2.23 comes from the vibration at 249 cm⁻¹ (kinetic energy 79% O and 17% In), 1.67 from that at 294 cm⁻¹ (71% O and 28% Y) and 1.27 from that at 84 cm⁻¹ (66% Ba, 17% Y and 11% O). The polar vibrations' mean frequency, weighted by what each adds and taken over inverse squares, is 159 cm⁻¹.", "The lowest optical vibration's kinetic energy is 77% Ba and 14% O, and the highest one's 99% O.", "The structure's symmetry forbids piezoelectricity."]}, "run_times": {"this_property": ["r²SCAN DFPT Γ-point phonons, permittivity and Born charges with their ground state (28 atoms, 24 k-points, further k-points of its own for the field's response): 76 s on 16 vCPUs (AMD EPYC)."]}}